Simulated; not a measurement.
{"property": "segregation of a dopant, solute or vacancy to a planar fault", "host": "AlAs", "host_structure": "zinc-blende", "fault": "antiphase boundary on (1 1 0)", "guest": "Ca on a site of Al, at a charge of −1", "series": ["Guests on sites of Al at the antiphase boundary on (1 1 0) in zinc-blende AlAs"], "definition": "A segregation energy is that of the cell with the guest at a site, less that with it at the reference, 9.1 Å from the fault's middle. A negative one means that the fault binds the guest. The two elements change places across the boundary, so that as built like atoms bond, as many of each. As the clean fault relaxed, its two sides moved 0.4 Å sideways from the ideal structure's. The cell has a uniform background of opposite charge, and no free carriers. The record is for this charge alone, which needn't be the stable one.", "method": "r²SCAN, with plane waves and PAW, in a fixed periodic cell of 216 sites, in which the faults lie 18 Å apart and the guest 11.4 Å from its images. The learned potential PET-MAD, which knows no charge, relaxed 20 starts, with the guest or its neighbours pushed off each site. r²SCAN relaxed every atom, from each ideal site and from a form off it, shaken and without symmetry. The plane waves faded out smoothly about a cutoff of 390 eV, with Gaussian smearing of 0.01 eV, and energies are taken to zero width. The k-mesh was 2×2×1, shifted off Γ. The DFT code's search for lower electronic states ran on each final structure, and included magnetic ones. HSE06 and PBEsol repeated the main sites as single points on r²SCAN's structures, at 300 and 300 eV. The structures were scaled by 0.999 for PBEsol, which brings the pure host to that functional's own volume. There is no spin–orbit coupling, and no vibration or temperature. Neighbours are listed out to 3.00 Å, or to 1.22 times the nearest one's distance if that is more.", "known_errors": "No segregation energy has been checked against a measurement. Wider or longer cells moved ten guests' energies by 0.003 eV (3%) on average, and at most by 0.019. A search with about three times the starts, and harder shakes, changed one of 32 cases drawn at random by over 0.01 eV: an interstitial H, by 0.08. None of those guests had a lone pair.", "doubts": ["Some of these results are doubtful; see the notes after them."], "segregation_energy_on_the_site_nearest_the_fault's_middle_eV": {"r2SCAN": 0.187, "HSE06": 0.195, "PBEsol": -0.178}, "agreement": "The methods disagree on the sign. They span 0.373, or 200% of their mean size.", "lowest_site_near_the_fault": {"height_ang": -3.05, "segregation_energy_eV": {"r2SCAN": -0.25, "HSE06": -0.249, "PBEsol": -0.265}}, "sites": [{"height_ang": -0.99, "segregation_energy_eV": {"r2SCAN": 0.187, "HSE06": 0.195, "PBEsol": -0.178}, "r2SCAN": {"without_the_guest": {"neighbours_ang": "1 As at 2.462, 2 As at 2.484, 1 Al at 2.539"}, "neighbours_ang": "3 As at 2.897, 1 Al at 3.181, 1 As at 3.197, 2 As at 3.396", "move_off_the_site_ang": 0.98, "gap_on_a_mesh_that_misses_the_band_edges_eV": 0.73}}, {"height_ang": -3.05, "segregation_energy_eV": {"r2SCAN": -0.25, "HSE06": -0.249, "PBEsol": -0.265}, "r2SCAN": {"without_the_guest": {"neighbours_ang": "2 As at 2.451, 1 As at 2.470, 1 As at 2.492"}, "neighbours_ang": "2 As at 2.753, 1 As at 2.768, 1 As at 2.775", "move_off_the_site_ang": 0.2, "gap_on_a_mesh_that_misses_the_band_edges_eV": 1.13}}, {"height_ang": -5.09, "segregation_energy_eV": {"r2SCAN": 0.015}, "r2SCAN": {"without_the_guest": {"neighbours_ang": "1 As at 2.444, 3 As at 2.457"}, "neighbours_ang": "3 As at 2.742, 1 As at 2.747", "move_off_the_site_ang": 0.1, "gap_on_a_mesh_that_misses_the_band_edges_eV": 1.21}}, {"height_ang": -7.07, "segregation_energy_eV": {"r2SCAN": -0.165}, "r2SCAN": {"without_the_guest": {"neighbours_ang": "2 As at 2.458, 2 As at 2.467"}, "neighbours_ang": "2 As at 2.751, 1 As at 2.759, 1 As at 2.764", "move_off_the_site_ang": 0.16, "gap_on_a_mesh_that_misses_the_band_edges_eV": 1.4}}, {"height_ang": 9.09, "role": "the reference", "stands_at_eV": 0.0, "r2SCAN": {"without_the_guest": {"neighbours_ang": "2 As at 2.453, 2 As at 2.460"}, "neighbours_ang": "4 As at 2.740", "move_off_the_site_ang": 0.04, "gap_on_a_mesh_that_misses_the_band_edges_eV": 1.48}}], "clean_fault_r2SCAN": {"energy_mJ_per_m2": 978, "expansion_along_the_normal_ang": 0.1, "volume_for_each_site_ang3": 23.02}, "perfect_crystal_r2SCAN": {"space_group": "F-43m (216)", "unstrained_cell_to_which_the_indices_refer": {"a_ang": 5.679, "b_ang": 5.679, "c_ang": 5.679, "alpha": 90.0, "beta": 90.0, "gamma": 90.0}, "bulk_modulus_at_fixed_shape_and_sites_GPa": 76, "unstrained_gap_eV": 1.81}, "structures_r2SCAN": {"about": "The atoms are those nearest the guest, in Å from it, with z along the fault's normal.", "cell_ang": [[0.0, 11.358, 0.0], [-12.047, 0.0, 0.0], [0.0, 0.0, 36.341]], "at_a_height_of_-0.99_ang": ["Ca 0.000 0.000 0.000", "As 0.001 -0.715 -2.805", "As -1.946 1.976 -0.844", "As 1.946 1.975 -0.844", "Al 0.000 -2.012 2.464", "As 0.001 0.399 3.172", "As -2.049 -2.455 1.141", "As 2.051 -2.455 1.142", "As -2.043 3.251 1.257", "As 2.045 3.251 1.257", "Al -1.970 -2.117 -2.925", "Al 1.973 -2.117 -2.925", "Al -4.005 0.640 -0.815", "Al 4.006 0.639 -0.815", "Al -2.049 1.747 3.224", "Al 2.051 1.747 3.224", "As -2.011 -3.680 -0.999", "As 2.013 -3.680 -0.998", "Al -4.057 -0.965 1.151", "Al 4.058 -0.965 1.151"], "at_the_reference": ["Ca 0.000 0.000 0.000", "As 2.191 -1.645 0.000", "As -2.191 -1.645 0.000", "As 0.000 1.557 -2.256", "As 0.000 1.557 2.255", "Al 4.018 -0.087 0.000", "Al -4.018 -0.087 0.000", "Al 2.017 2.843 -2.075", "Al 2.017 2.843 2.075", "Al -2.017 2.843 -2.075", "Al -2.017 2.843 2.075", "Al 0.000 -0.020 4.060", "Al 0.000 -0.020 -4.061", "Al -2.049 -2.940 2.022", "Al 2.049 -2.940 -2.022", "Al 2.049 -2.940 2.022", "Al -2.049 -2.940 -2.022"]}, "notes_on_the_results": {"doubts": ["The two farthest sites differ by 0.165 eV, or 66% of the largest energy near the fault, so the reference is that uncertain."]}, "run_times": ["r²SCAN relaxation of the perfect crystal, in the DFT code (2 atoms): 7 s on 8 vCPUs (AMD EPYC).", "a search of a boundary's structures on the learned potential PET-MAD (36 atoms): 32 s on 16 vCPUs (AMD EPYC).", "r²SCAN relaxation of a fault, with single points of it and of the perfect crystal, in the DFT code (36 atoms): 266 s on 16 vCPUs (AMD EPYC).", "a search of a guest's sites and forms on the learned potential PET-MAD (216 atoms): 221 s on 16 vCPUs (AMD EPYC).", "r²SCAN runs of the wide cell without a guest, in the DFT code, 2 runs (216 atoms): 50 to 139 s each on 16 vCPUs (AMD EPYC, Intel Xeon).", "r²SCAN relaxation and single point of a guest at one site, in the DFT code, 10 runs (216 atoms): 273 to 1,650 s each on 16 vCPUs (AMD EPYC, Intel Xeon).", "HSE06 single points on r²SCAN's structures, in the DFT code (216 atoms): 52 s on one H100.", "PBEsol search for the perfect crystal's volume, in the DFT code (2 atoms): 4 s on 8 vCPUs (AMD EPYC).", "PBEsol single points on r²SCAN's structures, in the DFT code, 3 runs (216 atoms): 97 to 477 s each on 16 vCPUs (AMD EPYC, Intel Xeon)."]}